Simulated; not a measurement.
{"formula": "Cu15Ga", "space_group": "P4/mmm", "property": "orbital make-up of the electronic states", "method": {"name": "r²SCAN, with Löwdin's projections of the states", "program": "our DFT code", "known_error": "In our tests on 61 crystals, our DFT code and VASP agreed within 0.05 eV on a centre and 1 point on a share nine times in ten, but another choice of orbitals often changes a share by 10 to 60% of itself, and typically moves a centre by 0.1 eV, or by 0.3 for an early metal's d and 0.7 for a metal's p."}, "notes": ["Our DFT code projects the states on free atoms' orbitals, made orthogonal by Löwdin's method, and our own script averages over energy, so counts and shares are approximate.", "A shell's centre is the mean energy of the middle 80% of its filled states, over all its element's atoms, and its marks are the means around their 10% and 90% points. Its count includes its share of the bonds, so a formally empty shell has one too.", "Energies are from the Fermi level, and states are counted down to −12 eV, or −17 for Ga 4s and Ga 4p. A shell may have gaps between its marks, so its centre is a mean and needn't be a level. Weight in a distant band can pull a mark far out, and the centre too.", "Densities of states are of both spins, and are converged to about 5%, except beside narrow peaks and in dips. Those at the Fermi level are averaged over about 0.1 eV, so beside a steep edge they take in its tail."], "caution": "Some of these results are doubtful; see the notes after them.", "values": {"filled_shells": {"Cu 3d": {"electrons_per_atom": 9.8, "centre_eV": -3.12, "lower_mark_eV": -4.7, "upper_mark_eV": -1.8}, "Ga 4s": {"electrons_per_atom": 1.4, "centre_eV": -7.21, "lower_mark_eV": -10.3, "upper_mark_eV": -1.4}, "Ga 4p": {"electrons_per_atom": 2.8, "centre_eV": -4.28, "lower_mark_eV": -7.7, "upper_mark_eV": -0.7}}, "states_at_the_fermi_level_per_eV_per_atom": 0.31, "mean_states_per_eV_per_atom_in_ranges_from_the_fermi_level": {"−1.5 to 0 eV": 0.34, "−0.3 to 0 eV": 0.3, "0 to 0.3 eV": 0.3, "0 to 1.5 eV": 0.26}, "shares_at_the_fermi_level_percent": {"Cu 3d": 33, "Ga 4p": 10, "Ga 4s": 2, "the rest": 55}, "states_at_the_fermi_level_per_eV_per_atom_of_its_element": {"Cu 3d": 0.11, "Ga 4s": 0.11, "Ga 4p": 0.5}}, "structure": {"cell": {"a": 3.6, "c": 14.342}, "sites": [["Cu", "1a", 0, 0, 0], ["Cu", "1b", 0, 0, 0.5], ["Cu", "1c", 0.5, 0.5, 0], ["Cu", "2g", 0, 0, 0.2474], ["Cu", "2h", 0.5, 0.5, 0.2463], ["Cu", "4i", 0, 0.5, 0.1235], ["Cu", "4i", 0, 0.5, 0.3713], ["Ga", "1d", 0.5, 0.5, 0.5]], "relaxed_in": "r²SCAN", "starting_structure": "a guess, made by putting other elements into another crystal's structure, and relaxing or resizing it with learned potentials"}, "ground_state": {"method": "r²SCAN", "program": "our DFT code", "energy_above_hull_meV_per_atom": 5, "magnetic_order": "none"}, "notes_on_the_results": {"notes": ["Within 1.5 eV of the Fermi level the density of states, per eV and atom and averaged over about 0.1 eV, is highest (0.58) at the lower end of that range. Within 1.5 eV of the Fermi level it is lowest (0.25) at +1.10 eV.", "The rest of the states lies in shells that aren't named, such as most elements' outer s, or in no orbital, as between the atoms. At the Fermi level it is so large that the named shells are a poor description. Most metals' empty p shells aren't projected on, so their neighbours' counts and shares take in part of that weight."]}, "run_times": {"this_property": ["Our DFT code, r²SCAN single point with density of states (16 atoms, 300 k-points, 1,620-point k-mesh for the density of states): 49 s on 16 vCPUs (Intel Xeon)."]}}